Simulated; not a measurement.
{"material": "P6/mmm TaB₂(10-11) on I4/mmm Bi₂O₂Te(112)", "family": "metals on semiconductors and insulators", "design": {"substrate": "Bi2O2Te", "film": "TaB2", "fit": 1}, "method": "One abrupt interface between two stoichiometric slabs in vacuum, at 0 K, with the film strained to the substrate. Indices are on the axes of each space group's standard setting. Each crystal was relaxed beforehand in r²SCAN+rVV10 in VASP. The learned potential PET-MAD ranked its faces and endings, and with D3 chose the arrangement, and but for magnetic metals and some other magnets set the film's thinning and inner displacements and each slab's far face, which DFT holds as they are. r²SCAN+rVV10 in our DFT code (PAW, 480 eV, dipole correction) relaxed up to 6 Å on each side of the interface, and the same atoms of each slab alone, for up to three pairs of endings. The values are those of the pair with the highest work of separation less the cost of its two cuts, which is the potential's. Band edges are those of the unstrained bulk crystals in HSE06, plus any spin–orbit shift, lined up by the atoms' potentials in each slab's middle, and followed to the interface along any field there. The spin–orbit shifts of Bi₂O₂Te are HSE06's own, on that build. They're how far the whole zone's edges move, against the mean potential, when the coupling is turned on.", "check_against_measurements": {"summary": "The barriers were compared with published measurements on 249 pairs, whatever face was measured and with a pair's two barriers related by its measured gap, and were 0.45 eV off for electrons and 0.53 for holes (root mean square), with the largest misses on wide gaps. Their differences between two substrates under one metal beat predicting none, though for electrons only narrowly without the gaps of over 5 eV, but those between two metals on one substrate didn't: they were 0.44 eV off against 0.38, though 70% of those measured at 0.2 eV or more had the right sign. The works were compared with those of 62 pairs, mostly from liquid drops on ceramics or glass and then raised by 28% (the median by which the solid metals' calculated surface energies exceed their liquids' measured surface tensions), and were 0.76 J/m² too high on average, most of all on nitrides, SiC and diamond, and their differences were worse than predicting none (1.04 against 0.54 J/m²). The dipole is unchecked. Where two metals' barriers were calculated to differ by 0.65 eV or more, the measured difference was typically a third of that, so a ranking of metals is the calculation's, and may not hold in real contacts. The 25 electron barriers that were calculated at 0.6 eV or less, with 1.5 eV or more for holes, were 0.5 eV too low on average. About a fifth of the library was added after this comparison: most of its magnets, ordered alloys and semimetals, every crystal of over 24 atoms, and those with Pr, Nd or a noble gas. Eleven electron barriers with those metals, seven of them Cr's, were then 0.77 eV off, or 0.43 without Cr on BN, which was 2.2 eV too low. Three more were stopped unfinished.", "properties": {"electron barrier": {"bar": "missed, with an error in a change of substrate of 0.63 eV, against a bar of 0.40 and 1.31 for predicting no change", "least_change_taken_as_resolved": "0.65 eV"}, "hole barrier": {"bar": "missed, with an error in a change of substrate of 0.80 eV, against a bar of 0.40 and 1.71 for predicting no change", "least_change_taken_as_resolved": "0.8 eV"}}, "failed": {"a barrier's change between two metals on one substrate": "an error of 0.44 eV, against a bar of 0.40 and 0.38 for predicting no change", "work of separation": "an error in a change of 1.04 J/m², against a bar of 0.45 and 0.54 for predicting no change"}}, "known_limit": "Against measurements of liquid metals on crystals with a gap, this method's works of separation did worse than predicting no change. They are those of ideal, clean faces, and can be many times the measured ones, above all on diamond, SiC and nitrides. Our DFT code often warns that a k-mesh, which is shifted off Γ, lacks the crystal's symmetry. For 107 bulk crystals with that warning, the HSE06 gaps were within 0.1 eV of VASP's. Its effect on the slabs is untested.", "warnings": ["Nothing tests how far the two crystals would react in time, or whether this interface could be grown. Other faces, endings or oxygen contents can give very different values."], "caution": "Some of these results are doubtful; see the notes after them.", "substrate": {"formula": "Bi2O2Te", "space_group": "I4/mmm", "lattice_lengths_A": [3.98, 3.98, 12.696], "face": "(112)", "cells_in_the_ending": 1, "outer_planes_before_relaxing": "Bi, O₂Te at 0.8 Å, Bi at 1.6 Å, Bi at 2.6 Å", "on_the_relaxed_bare_face": "each element's outermost atom lies at a depth of 0.0 Å for Bi, 0.3 Å for Te and 0.5 Å for O", "hse06_gap_eV": 0.1, "r2scan_rvv10_gap_without_spin_orbit_coupling_eV": 0.18, "spin_orbit_coupling_included": true, "bare_ionisation_energy_eV": 4.64, "bare_electron_affinity_eV": 4.55}, "film": {"formula": "TaB2", "space_group": "P6/mmm", "lattice_lengths_A": [3.082, 3.082, 3.31], "face": "(10-11)", "cells_in_the_ending": 1, "outer_planes_before_relaxing": "B, Ta at 0.3 Å, B at 0.7 Å, B at 2.1 Å", "on_the_relaxed_bare_face": "each element's outermost atom lies at a depth of 0.0 Å for B and 0.4 Å for Ta", "note": "The lattice lengths are the unstrained crystal's, and the bare levels the strained film's.", "bare_work_function_eV": 4.49}, "fit": "6 cells of TaB₂(10-11) on 2 of Bi₂O₂Te(112), with [1-543] along [3-1-1], in 78.2 Å² and 198 atoms; the film is strained by +2.7% and −3.2% in the plane and +0.4% along its normal", "values": {"electron_barrier_eV": null, "hole_barrier_eV": null, "work_of_separation_J_per_m2": 0.92, "shortest_distance_across_A": 2.21, "interface_dipole_eV": null}, "standard_errors": {"electron_barrier_eV": null, "hole_barrier_eV": null, "interface_dipole_eV": null}, "definitions": {"electron_barrier_eV": "The substrate's conduction edge less the Fermi level.", "hole_barrier_eV": "The Fermi level less the substrate's valence edge.", "work_of_separation_J_per_m2": "The energy to part the interface into two relaxed slabs, with the film still strained.", "shortest_distance_across_A": "The shortest distance between an atom of the substrate and one of the film.", "interface_dipole_eV": "How far joining raises the film's levels against the substrate's, from where a common vacuum level puts them.", "standard_errors": "Rough allowances for tied endings, a field in a slab, charge in r²SCAN's bands or a semimetal's gap on the k-mesh. They aren't statistical, and leave out the method's own error."}, "search": ["the learned potential PET-MAD, with D3's dispersion, relaxed 32 placings, and has a work of separation of 1.23 J/m² for this one", "Bi₂O₂Te ends, before relaxing and in one cell of its face, in Bi, O₂Te at 0.8 Å, Bi at 1.6 Å, Bi at 2.6 Å", "TaB₂ ends, before relaxing and in one cell of its face, in B, Ta at 0.3 Å, B at 0.7 Å, B at 2.1 Å"], "other_endings": [], "bonding": "shortest distance across 2.21 Å (Ta–O, the film's atom first); contacts within 1.17 times their covalent radii and 0.7 Å of both atoms' shortest: Ta–O 2.6 per nm² at 2.21–2.34 Å, B–Te 1.3 per nm² at 2.27 Å, B–Bi 3.8 per nm² at 2.44–2.62 Å, Ta–Te 3.8 per nm² at 2.90–3.11 Å, Ta–Bi 2.6 per nm² at 2.98–3.18 Å", "structure": {"cell_A": [[5.628, 6.944, 0.0], [-5.628, 6.944, 0.0], [0.0, 0.0, 48.0]], "symbols": "Bi O O Te Bi Bi O O Te Bi Bi O O Te Bi Bi O O Te Bi Bi O O Te Bi Bi O O Te Bi Bi O O Te Bi Bi O O Te Bi Bi O O Te Bi Bi O O Te Bi Bi O O Te Bi Bi O O Te Bi Bi O O Te Bi Bi O O Te Bi Bi O O Te Bi Bi O O Te Bi Bi O O Te Bi Bi O O Te Bi B Ta B B Ta B B Ta B B Ta B B Ta B B Ta B B Ta B B Ta B B Ta B B Ta B B Ta B B Ta B B Ta B B Ta B B Ta B B Ta B B Ta B B Ta B B Ta B B Ta B B Ta B B Ta B B Ta B B Ta B B Ta B B Ta B B Ta B B Ta B B Ta B B Ta B B Ta B B Ta B B Ta B B Ta B B Ta B B Ta B", "substrate_atoms": 90, "positions_from_the_learned_potential_A": [[-2.81, 7.43, 6.79], [4.14, 5.73, 7.22], [1.48, 5.73, 7.22], [-0.01, 2.13, 7.05], [2.81, 4.11, 7.92], [-0.0, 6.27, 8.75], [1.43, 4.5, 9.69], [-1.43, 11.44, 9.69], [-2.82, 7.99, 9.67], [-0.0, 9.81, 10.41], [2.81, 5.06, 11.46], [-1.41, 10.31, 12.25], [1.41, 3.37, 12.25], [-0.0, 6.84, 12.25], [-2.81, 8.62, 13.04], [0.0, 3.92, 14.03], [1.41, 2.23, 14.82], [-1.41, 9.17, 14.82], [2.81, 5.7, 14.82], [-0.0, 7.48, 15.61], [-2.81, 9.73, 16.6], [-1.41, 8.03, 17.39], [-4.22, 8.03, 17.39], [0.0, 4.56, 17.39], [2.81, 6.34, 18.18], [0.0, 1.64, 19.18], [1.41, 6.89, 19.97], [4.22, 6.89, 19.97], [-2.81, 10.37, 19.97], [-0.0, 12.14, 20.75], [-2.81, 7.45, 21.75], [4.22, 5.75, 22.54], [1.41, 5.75, 22.54], [0.0, 2.28, 22.54], [2.73, 4.03, 23.27], [0.01, 6.45, 24.22], [1.44, 4.75, 25.07], [-1.3, 11.56, 25.5], [-2.85, 8.03, 24.88], [0.08, 10.26, 26.63], [2.66, 5.2, 26.93], [-1.47, 10.42, 28.35], [1.56, 3.4, 27.34], [-0.01, 0.62, 28.18], [-2.75, 8.66, 27.93], [2.81, 7.43, 6.79], [-1.49, 5.73, 7.22], [-4.14, 5.73, 7.22], [-0.01, 9.07, 7.05], [-2.82, 4.11, 7.92], [-0.0, 13.21, 8.75], [1.43, 11.44, 9.69], [-1.43, 4.5, 9.69], [2.81, 7.99, 9.67], [-0.0, 2.87, 10.41], [-2.81, 5.06, 11.46], [-1.41, 3.37, 12.25], [1.41, 10.31, 12.25], [-0.0, 13.79, 12.25], [2.81, 8.62, 13.04], [0.0, 10.87, 14.03], [1.41, 9.17, 14.82], [-1.41, 2.23, 14.82], [-2.81, 5.7, 14.82], [-0.0, 0.54, 15.61], [2.81, 9.73, 16.6], [4.22, 8.03, 17.39], [1.41, 8.03, 17.39], [-0.0, 11.51, 17.39], [-2.81, 6.34, 18.18], [0.0, 8.59, 19.18], [-4.22, 6.89, 19.97], [-1.41, 6.89, 19.97], [2.81, 10.37, 19.97], [-0.0, 5.2, 20.75], [2.81, 7.45, 21.75], [-1.41, 5.75, 22.54], [-4.22, 5.75, 22.54], [0.0, 9.22, 22.54], [-2.81, 4.1, 23.35], [-0.05, 13.22, 24.3], [1.47, 11.53, 25.33], [-1.36, 4.78, 25.04], [2.87, 7.94, 25.1], [-0.06, 3.08, 25.81], [-2.72, 5.26, 26.92], [-1.71, 3.42, 27.28], [1.18, 11.39, 28.25], [-0.01, 6.49, 27.99], [2.55, 8.84, 28.26], [3.46, 4.98, 41.21], [-3.01, 9.64, 40.8], [1.83, 5.0, 40.85], [1.47, 6.06, 39.16], [3.48, 4.91, 38.81], [2.68, 7.19, 38.47], [2.32, 3.66, 37.09], [1.52, 5.95, 36.74], [3.54, 4.77, 36.4], [3.18, 5.84, 35.01], [2.39, 3.49, 34.65], [1.59, 5.78, 34.32], [-1.58, 10.35, 32.91], [3.25, 5.69, 32.6], [2.47, 3.37, 32.21], [2.09, 4.43, 30.66], [-1.49, 10.24, 30.45], [3.27, 5.6, 30.24], [3.46, 9.61, 41.21], [2.62, 7.32, 40.8], [1.83, 9.63, 40.85], [1.47, 10.69, 39.16], [3.48, 9.54, 38.81], [-2.95, 4.88, 38.47], [2.32, 8.29, 37.09], [1.52, 10.58, 36.74], [3.54, 9.4, 36.4], [-2.45, 3.52, 35.01], [2.39, 8.12, 34.67], [1.59, 10.42, 34.31], [4.04, 8.03, 32.95], [-2.39, 3.38, 32.58], [2.44, 7.99, 32.27], [2.06, 9.07, 30.88], [4.09, 7.88, 30.6], [-2.34, 3.24, 30.21], [0.64, 3.82, 41.21], [-0.19, 1.54, 40.8], [-0.99, 3.84, 40.85], [-1.35, 4.9, 39.16], [0.66, 3.75, 38.81], [-0.13, 6.04, 38.47], [-0.5, 2.51, 37.09], [-1.29, 4.8, 36.74], [0.73, 3.61, 36.4], [0.36, 4.68, 35.01], [-0.43, 2.33, 34.66], [-1.23, 4.63, 34.31], [1.23, 2.25, 32.92], [0.44, 4.52, 32.6], [-0.37, 2.21, 32.25], [-0.73, 3.28, 30.71], [1.27, 2.11, 30.59], [0.48, 4.36, 30.25], [0.64, 8.45, 41.21], [-0.19, 6.17, 40.8], [-0.99, 8.47, 40.85], [-1.35, 9.53, 39.16], [0.66, 8.38, 38.81], [-0.13, 10.67, 38.47], [-0.5, 7.14, 37.09], [-1.29, 9.42, 36.74], [0.73, 8.24, 36.4], [0.36, 9.31, 35.01], [-0.43, 6.97, 34.66], [-1.23, 9.26, 34.31], [1.22, 6.86, 32.94], [0.43, 9.17, 32.6], [-0.37, 6.84, 32.25], [-0.73, 7.94, 30.79], [1.28, 6.73, 30.58], [0.49, 9.02, 30.25], [0.64, 13.08, 41.21], [-0.19, 10.8, 40.8], [4.64, 6.16, 40.85], [4.28, 7.22, 39.16], [0.66, 13.01, 38.81], [-0.13, 1.41, 38.47], [-0.5, 11.77, 37.09], [4.33, 7.11, 36.74], [0.73, 12.87, 36.4], [-5.27, 6.99, 35.01], [-0.42, 11.59, 34.65], [4.4, 6.94, 34.32], [1.23, 11.5, 32.89], [-5.2, 6.87, 32.6], [-0.35, 11.46, 32.18], [-0.74, 12.52, 30.72], [1.3, 11.33, 30.34], [-5.14, 6.66, 30.17], [-2.17, 7.29, 41.21], [-3.01, 5.01, 40.8], [-3.8, 7.31, 40.85], [-4.16, 8.38, 39.16], [-2.15, 7.22, 38.81], [-2.95, 9.51, 38.47], [-3.31, 5.98, 37.09], [-4.11, 8.27, 36.74], [-2.08, 7.08, 36.4], [-2.45, 8.15, 35.01], [-3.24, 5.81, 34.64], [-4.04, 8.1, 34.31], [-1.59, 5.71, 32.91], [-2.39, 8.02, 32.59], [-3.19, 5.66, 32.18], [-3.53, 6.71, 30.71], [-1.46, 5.6, 30.56], [-2.34, 7.86, 30.26]], "relaxed_positions_A": [[-2.81, 7.43, 6.79], [4.14, 5.73, 7.22], [1.48, 5.73, 7.22], [-0.01, 2.13, 7.05], [2.81, 4.11, 7.92], [-0.0, 6.27, 8.75], [1.43, 4.5, 9.69], [-1.43, 11.44, 9.69], [-2.82, 7.99, 9.67], [-0.0, 9.81, 10.41], [2.81, 5.06, 11.46], [-1.41, 10.31, 12.25], [1.41, 3.37, 12.25], [0.0, 6.84, 12.25], [-2.81, 8.62, 13.04], [0.0, 3.92, 14.03], [1.41, 2.23, 14.82], [-1.41, 9.17, 14.82], [2.81, 5.7, 14.82], [0.0, 7.48, 15.61], [-2.81, 9.73, 16.6], [-1.41, 8.03, 17.39], [-4.22, 8.03, 17.39], [0.0, 4.56, 17.39], [2.81, 6.34, 18.18], [0.0, 1.64, 19.18], [1.41, 6.89, 19.97], [4.22, 6.89, 19.97], [-2.81, 10.37, 19.97], [0.0, 12.14, 20.75], [-2.81, 7.45, 21.75], [4.22, 5.75, 22.54], [1.41, 5.75, 22.54], [0.0, 2.28, 22.54], [2.75, 4.07, 23.42], [0.01, 6.44, 24.25], [1.43, 4.75, 25.12], [-1.36, 11.57, 25.49], [-2.85, 8.06, 24.87], [0.04, 10.26, 26.49], [2.66, 5.18, 27.09], [-1.49, 10.38, 28.27], [1.54, 3.39, 27.43], [-0.04, 0.57, 28.14], [-2.75, 8.61, 27.93], [2.81, 7.43, 6.79], [-1.49, 5.73, 7.22], [-4.14, 5.73, 7.22], [-0.01, 9.07, 7.05], [-2.82, 4.11, 7.92], [-0.0, 13.21, 8.75], [1.43, 11.44, 9.69], [-1.43, 4.5, 9.69], [2.81, 7.99, 9.67], [-0.0, 2.87, 10.41], [-2.81, 5.06, 11.46], [-1.41, 3.37, 12.25], [1.41, 10.31, 12.25], [0.0, 13.79, 12.25], [2.81, 8.62, 13.04], [0.0, 10.87, 14.03], [1.41, 9.17, 14.82], [-1.41, 2.23, 14.82], [-2.81, 5.7, 14.82], [0.0, 0.54, 15.61], [2.81, 9.73, 16.6], [4.22, 8.03, 17.39], [1.41, 8.03, 17.39], [0.0, 11.51, 17.39], [-2.81, 6.34, 18.18], [0.0, 8.59, 19.18], [-4.22, 6.89, 19.97], [-1.41, 6.89, 19.97], [2.81, 10.37, 19.97], [0.0, 5.2, 20.75], [2.81, 7.45, 21.75], [-1.41, 5.75, 22.54], [-4.22, 5.75, 22.54], [0.0, 9.22, 22.54], [-2.82, 4.1, 23.39], [-0.05, 13.33, 24.25], [1.46, 11.55, 25.28], [-1.37, 4.76, 25.03], [2.87, 7.97, 25.1], [-0.09, 3.09, 25.88], [-2.78, 5.28, 26.91], [-1.73, 3.48, 27.3], [1.17, 11.33, 28.1], [-0.03, 6.51, 27.98], [2.48, 8.93, 28.31], [3.48, 4.97, 41.24], [-2.99, 9.63, 40.83], [1.85, 4.99, 40.88], [1.49, 6.05, 39.19], [3.5, 4.9, 38.84], [2.7, 7.18, 38.5], [2.34, 3.66, 37.12], [1.54, 5.94, 36.77], [3.56, 4.76, 36.42], [3.2, 5.83, 35.04], [2.39, 3.47, 34.7], [1.6, 5.77, 34.34], [-1.59, 10.35, 32.93], [3.24, 5.69, 32.61], [2.46, 3.37, 32.24], [2.08, 4.41, 30.56], [-1.51, 10.25, 30.48], [3.26, 5.58, 30.22], [3.48, 9.6, 41.24], [2.64, 7.32, 40.83], [1.85, 9.62, 40.88], [1.49, 10.68, 39.19], [3.5, 9.53, 38.84], [-2.93, 4.87, 38.5], [2.34, 8.28, 37.12], [1.54, 10.57, 36.77], [3.56, 9.39, 36.42], [-2.43, 3.51, 35.04], [2.39, 8.11, 34.71], [1.61, 10.41, 34.32], [4.04, 8.02, 32.96], [-2.39, 3.38, 32.6], [2.44, 7.98, 32.28], [2.06, 9.05, 30.89], [4.09, 7.89, 30.6], [-2.35, 3.25, 30.24], [0.66, 3.81, 41.24], [-0.18, 1.53, 40.83], [-0.97, 3.83, 40.88], [-1.33, 4.9, 39.19], [0.68, 3.74, 38.84], [-0.11, 6.03, 38.5], [-0.48, 2.5, 37.12], [-1.27, 4.79, 36.77], [0.75, 3.6, 36.42], [0.38, 4.67, 35.04], [-0.42, 2.33, 34.7], [-1.21, 4.61, 34.33], [1.23, 2.24, 32.95], [0.43, 4.52, 32.64], [-0.38, 2.21, 32.26], [-0.73, 3.28, 30.67], [1.26, 2.13, 30.63], [0.46, 4.39, 30.28], [0.66, 8.44, 41.24], [-0.18, 6.16, 40.83], [-0.97, 8.46, 40.88], [-1.33, 9.52, 39.19], [0.68, 8.37, 38.84], [-0.11, 10.66, 38.5], [-0.48, 7.13, 37.12], [-1.27, 9.41, 36.77], [0.75, 8.23, 36.42], [0.38, 9.3, 35.04], [-0.42, 6.96, 34.69], [-1.21, 9.25, 34.33], [1.22, 6.86, 32.95], [0.43, 9.19, 32.63], [-0.38, 6.84, 32.26], [-0.74, 7.93, 30.74], [1.26, 6.71, 30.58], [0.48, 9.03, 30.26], [0.66, 13.07, 41.24], [-0.18, 10.79, 40.83], [4.66, 6.15, 40.88], [4.3, 7.21, 39.19], [0.68, 13.0, 38.84], [-0.11, 1.4, 38.5], [-0.48, 11.76, 37.12], [4.35, 7.1, 36.77], [0.75, 12.86, 36.42], [-5.25, 6.99, 35.04], [-0.42, 11.57, 34.68], [4.42, 6.92, 34.33], [1.23, 11.5, 32.92], [-5.2, 6.83, 32.63], [-0.36, 11.46, 32.2], [-0.75, 12.49, 30.67], [1.28, 11.35, 30.44], [-5.15, 6.64, 30.17], [-2.15, 7.28, 41.24], [-2.99, 5.0, 40.83], [-3.78, 7.3, 40.88], [-4.14, 8.37, 39.19], [-2.13, 7.21, 38.84], [-2.93, 9.5, 38.5], [-3.29, 5.97, 37.12], [-4.09, 8.26, 36.77], [-2.06, 7.07, 36.42], [-2.43, 8.14, 35.04], [-3.23, 5.8, 34.69], [-4.03, 8.08, 34.32], [-1.59, 5.71, 32.93], [-2.39, 8.04, 32.61], [-3.19, 5.67, 32.21], [-3.54, 6.71, 30.68], [-1.48, 5.61, 30.57], [-2.36, 7.88, 30.27]], "largest_force_eV_per_A": 0.063}, "notes_on_the_results": {"warnings": ["Spin–orbit coupling may close or invert Bi₂O₂Te's gap, so its edges may be out by a few tenths of an eV.", "The Fermi level has reached r²SCAN's own conduction band, whose carriers hold it back, so the barriers are less sure. The edges are read just behind the relaxed atoms.", "The comparison with measurements had no search of the whole zone, and took every spin–orbit shift from r²SCAN, so it doesn't test how the edges of Bi₂O₂Te are found here."], "why_null": "Values of electron_barrier_eV, hole_barrier_eV and interface_dipole_eV that aren't known to be sound are left out."}, "run_times": ["structure search with the learned potential PET-MAD and D3 (198 atoms): 663 s on 16 vCPUs (AMD EPYC).", "r²SCAN+rVV10 potentials and edges of a bulk crystal in our DFT code (5 atoms): 5 s on 16 vCPUs (Intel Xeon).", "HSE06 band edges of a bulk crystal in our DFT code (5 atoms): 6 s on 16 vCPUs (AMD EPYC).", "r²SCAN+rVV10 relaxation of a slab in our DFT code, 3 runs (90 to 198 atoms): 55 to 503 s each on 16 vCPUs (AMD EPYC).", "r²SCAN+rVV10 single point of a slab in our DFT code (198 atoms): 445 s on 60 vCPUs (AMD EPYC).", "r²SCAN+rVV10 single point of a slab in our DFT code, 2 runs (90 to 108 atoms): 55 to 210 s each on 16 vCPUs (AMD EPYC, Intel Xeon).", "HSE06 band edges of Bi₂O₂Te, at listed points and over the zone, in our DFT code (5 atoms): 12 s on 16 vCPUs (AMD EPYC).", "HSE06 band edges of Bi₂O₂Te over the zone, without and with spin–orbit coupling, each started from r²SCAN, in our DFT code (5 atoms): 234 s on 16 vCPUs (Intel Xeon)."]}